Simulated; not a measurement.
{"what": "One F atom of 5 eV hits Si(100)-(2×1), with one F on each dimer atom, along the normal, as an ion from a plasma would", "aimed_at": "a point 0.1 Å from the highest Si atom", "series": "Other records change one of the energy, the projectile, the angle, the aim and the surface.", "method": "Born–Oppenheimer dynamics on r²SCAN forces from plane-wave PAW DFT in VASP, at a cutoff of 400 eV, with the PAW files Si_GW, H_GW and F_GW_new, the Γ point, Gaussian smearing of 0.08 eV and no dipole correction. Our script moved the atoms by velocity Verlet, with a varying time step. The slab was relaxed in r²SCAN, to forces of 0.02 eV/Å, and starts at rest, with no thermal or zero-point motion. The F arrives as a neutral atom with 5 eV far from the surface, and stands for an ion that has been neutralised on its way in. It starts spin-polarised, and the total spin is free to change. The atoms at the slab's back are on weak springs, with friction and a mass of at least 16 daltons, so that they take up the shock as a deep solid would. Atoms over 6.1 Å to the side of the first contact have a weaker friction, which takes up what would have spread sideways, unless the projectile has touched them or they're off their sites. Spin-polarised states are tried as atoms come loose. They're also tried every 70 steps while a bond is broken. If a trial's state is lower, and the atom or group that gains the moment is loose, that gets the difference back as motion, having been pulled back by too high a state. Otherwise the difference is lost. Whatever comes clear of the slab is taken out of the cell, and its energy is corrected for the rest of its way by calculating it and the slab apart. The run ends 60 fs after the last atom had 1 eV or was on its way out, or at a limit of time or steps. It goes on for up to 510 fs after the hardest collision while a halogen, or a projectile heavier than He, is driven in and most of the energy is potential, since it may then rebound. If a bond has changed, an atom other than H is over 2 Å from its place, or the slab has gained or lost an atom, it's then relaxed with its back held, which is a sudden quench.", "surface": "The slab was cut from the bulk crystal, with 7 atomic layers and an H-capped back. The lowest 2 layers and their H are held. For this impact it was repeated sideways, to 2 times the area and thickened by 2.7 Å of its crystal. The cell is Si₁₄₄F₁₆H₃₂, over 236 Å², and 13.2 Å thick. Here only 64 atoms count as its back, and the rest are free.", "known_errors": "This is one trajectory, and no yield or mean. The first collision changes smoothly with the aim and the energy, but what leaves and what damage stays can change wholly with a shift of a few tenths of an Å, as a real surface's vibrations would bring. The surface is undamaged, where one under a plasma is soon disordered. The electrons stay in their ground state, so an ion's neutralisation energy and any heating of the electrons are left out. Along the part of its path that lies no more than 1 Å outside the slab, Lindhard and Scharff's formula puts the projectile's loss to them at 0.6 eV (12% of its energy), which is only a rough guide for so slow an atom. The usual cells' sizes and frictions were tested with the learned potential NEP89 and a ZBL repulsion, on 780 impacts of Ar at 25 to 75 eV on 13 surfaces, against cells of about 800 to 1,500 atoms, which for the amorphous ones were wider but no deeper. The projectile's fate was the same in 97%, and the energy that it kept differed by a mean 0.4% of the impact's. Where either cell lost an atom off its top, both lost as many in about 70%. The counts of broken bonds differed by 28% of their mean. This sort of impact hasn't been checked against measurements.", "doubts": ["Some of these results are doubtful; see the notes after them."], "depths": "Depths count down from the host's top, which is the highest atom of its own elements in the slab at rest, outside any loose molecule, and are negative above that. Bonds are judged by distance.", "first_atoms_near_the_line_of_flight_in_r²SCAN": [{"atom": "F", "depth_Å": -1.51, "off_the_line_by_Å": 0.59, "bonded_to": "1 Si", "its_shortest_bond_Å": 1.61, "Bader_charge_e": -0.84}, {"atom": "Si", "depth_Å": 0.0, "off_the_line_by_Å": 0.1, "bonded_to": "3 Si and 1 F", "its_shortest_bond_Å": 1.61, "Bader_charge_e": 0.87}, {"atom": "Si", "depth_Å": 1.2, "off_the_line_by_Å": 1.95, "bonded_to": "4 Si", "its_shortest_bond_Å": 2.35}, {"atom": "Si", "depth_Å": 4.0, "off_the_line_by_Å": 1.18, "bonded_to": "4 Si", "its_shortest_bond_Å": 2.34}], "outcome_in_r²SCAN": "The F stays, and once relaxed lies 1.3 Å above the host's top, bonded to 1 Si (1.60 Å). Nothing leaves within 486 fs. Once relaxed, atoms of the slab that have moved by over 1 Å: 2 F (the deepest began 1.5 Å above the host's top). The furthest move is 2.05 Å. Bonds between its remaining atoms that are broken: 1 Si–Si. New ones: none.", "the_trajectory_in_r²SCAN": {"fs": 486, "steps": 209, "the_projectile's_greatest_depth_Å": -0.03, "its_closest_approaches_Å": {"F": 1.49, "Si": 1.39}, "greatest_kinetic_energy_of_one_of_the_slab's_atoms_eV": {"Si": {"in_the_trajectory": 2.57, "from_a_head-on_collision_of_two_free_atoms": 4.81}, "F": {"in_the_trajectory": 3.32, "from_a_head-on_collision_of_two_free_atoms": 5.0}}, "where_the_energy_is_at_the_end_eV": {"the_motion_of_all_that_left": 0.0, "the_motion_of_all_that_stayed": 3.51, "potential_energy": -0.91, "taken_up_by_friction": 2.56, "lost_by_the_total's_error": -0.16}, "some_steps": {"columns": ["fs", "the projectile's depth, Å", "its kinetic energy, eV", "its nearest atom, Å", "the slab's kinetic energy, eV", "the potential energy, eV"], "rows": [[1.2, -4.28, 5.23, "F 2.83", 0.0, -0.24], [9.9, -3.65, 5.16, "F 2.22", 0.0, -0.18], [18.8, -3.02, 4.16, "F 1.66", 0.07, 0.8], [32.9, -2.48, 1.38, "F 1.81", 3.25, 0.39], [48.7, -2.2, 1.66, "F 2.24", 3.17, 0.24], [66.1, -1.7, 1.54, "Si 2.00", 3.65, -0.13], [80.2, -1.1, 1.59, "Si 1.51", 4.23, -0.79], [101.6, -0.52, 0.5, "Si 1.99", 4.42, 0.09], [169.9, -0.55, 0.4, "Si 1.94", 2.54, 2.02], [264.0, -1.76, 0.46, "Si 1.77", 4.65, -0.62], [276.6, -1.59, 0.12, "Si 1.40", 4.07, 0.23], [349.1, -1.59, 1.32, "Si 1.58", 3.49, -0.98], [459.1, -1.63, 0.09, "Si 1.76", 2.98, -0.23]]}}, "the_hardest_collision": {"about": "The step with the greatest force on the projectile, before anything had left. Its potential energy counts from the slab at rest and the projectile far away, and is a single point in each method on r²SCAN's structures. ", "fs": 276.6, "depth_Å": -1.59, "nearest_atom": "Si", "distance_Å": 1.4, "r²SCAN_force_eV_per_Å": 11.6, "the_projectile's_kinetic_energy_eV": 0.12, "potential_energy_eV": {"r²SCAN": 0.2, "r²SCAN+rVV10": 0.06, "PBEsol": -0.38, "RPBE": 0.74}, "the_methods'_spread": "1.12 eV, which is 22% of the impact's energy"}, "afterwards": {"about": "The slab was relaxed in r²SCAN to forces of 0.05 eV/Å, which can leave a few tenths of an eV of strain. The lasting energy is that of this slab over the untouched slab's and the free projectile's. The other methods' are single points on r²SCAN's structures. One k-point couples the damage to its periodic images, so each method's value includes +0.02 eV, by which a shifted 2×2 mesh changes r²SCAN's on the same structures.", "lasting_energy_eV (negative is downhill)": {"r²SCAN": -3.86, "r²SCAN+rVV10": -3.96, "PBEsol": -4.03, "RPBE": -3.4}, "methods_on_its_sign": "they agree", "starting_places_with_no_like_atom_within_1_Å": "1 F", "net_moment_before_and_after_μB": [0.0, 1.0], "the_projectile's_place": "1.57 -1.70 1.34", "the_furthest_moves_of_over_1_Å": ["F from 1.99 -2.12 1.52 to 3.30 -3.42 0.62", "F from -0.48 0.35 1.51 to -1.51 1.39 0.94"]}, "starting_structure": {"about": "36 atoms at and beneath the first contact, relaxed in r²SCAN. All places are in Cartesian Å, with x and y from the aim, and z from the host's top. The line of flight crosses x = y = 0 at z = 0.00.", "cell": [[10.872, 10.872, 0.0], [-10.872, 10.872, 0.0], [0.0, 0.0, 27.2]], "r²SCAN_gap_on_these_k-points_eV": 1.16, "atoms": ["F 1.99 -2.12 1.52", "F 4.71 0.59 1.52", "F -3.45 3.31 1.52", "F -0.73 -4.84 1.52", "F -0.48 0.35 1.51", "F 2.24 3.06 1.51", "F -3.20 -2.37 1.51", "Si -0.09 -0.03 0.00", "Si 1.62 -1.74 0.00", "Si 2.62 2.68 0.00", "Si -2.81 -2.75 0.00", "Si 4.33 0.97 0.00", "Si -1.10 -4.46 0.00", "Si -3.82 3.69 0.00", "Si 3.42 -0.83 -1.19", "Si -2.01 4.60 -1.19", "Si -4.73 1.88 -1.19", "Si 0.82 1.77 -1.20", "Si -1.90 -0.95 -1.20", "Si 0.71 -3.55 -1.20", "Si 3.54 4.49 -1.20", "Si -4.62 -3.66 -1.20", "Si -0.60 3.19 -2.46", "Si -3.31 0.47 -2.46", "Si 4.84 -2.25 -2.46", "Si 2.12 -4.97 -2.46", "Si 2.12 0.47 -2.67", "Si -0.59 -2.25 -2.67", "Si -1.95 1.83 -3.85", "Si 0.77 4.54 -3.85", "Si -4.67 -0.89 -3.85", "Si 0.77 -0.89 -4.00", "Si 3.48 1.83 -4.00", "Si -1.95 -3.61 -4.00", "Si -0.62 0.49 -5.28", "Si 2.15 -2.28 -5.28"]}, "notes_on_the_results": {"doubts": ["The total energy rose by up to 0.18 eV (4% of the impact's energy)."]}, "run_times": ["r²SCAN relaxation in VASP (192 atoms): 1,748 s on 32 vCPUs (AMD EPYC).", "single points of a free atom or molecule in VASP, in several spin states (r²SCAN) (1 atoms): 80 s on 16 vCPUs (AMD EPYC).", "a leg of a r²SCAN trajectory in VASP, 9 runs (193 atoms): 4,908 to 11,106 s each on 32 vCPUs (AMD EPYC, Intel Xeon).", "r²SCAN relaxation in VASP, after an impact (193 atoms): 4,190 s on 32 vCPUs (Intel Xeon).", "single points in VASP (r²SCAN, r²SCAN+rVV10, PBEsol, RPBE), 3 runs (192 to 193 atoms): 603 to 928 s each on 32 vCPUs (AMD EPYC, Intel Xeon).", "single points of a free atom or molecule in VASP, in several spin states (r²SCAN, r²SCAN+rVV10, PBEsol, RPBE) (1 atoms): 267 s on 16 vCPUs (AMD EPYC).", "single point in VASP (r²SCAN), 2 runs (192 to 193 atoms): 1,005 to 1,717 s each on 32 vCPUs (AMD EPYC).", "r²SCAN single point in VASP, with Bader's charges by critic2 (192 atoms): 302 s on 32 vCPUs (Intel Xeon).", "single points in VASP, with no result as it ran out of memory: 477 s on 32 vCPUs (Intel Xeon).", "single points in VASP (r²SCAN, HSE06) (193 atoms): 888 s on 60 vCPUs (AMD EPYC).", "single points in VASP (r²SCAN, HSE06) (192 atoms): 2,060 s on 32 vCPUs (AMD EPYC).", "single points of a free atom or molecule in VASP, in several spin states (r²SCAN, HSE06) (1 atoms): 65 s on 16 vCPUs (AMD EPYC)."]}